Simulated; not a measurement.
{"formula": "LiSrAsS3", "space_group": "P2_1/c", "property": "Bader charges", "method": {"name": "r²SCAN, with Bader's analysis of the density", "program": "our DFT code", "known_error": "In our tests on over 100 crystals, our DFT code's and VASP's mean charges of an element differed by 0.01 e in the median, and by about 0.3 e at most, in perchlorates, where our DFT code's match a calculation with all the electrons."}, "notes": ["Sites are numbered by element in the order of the structure's list, and are given only where an element's atoms differ by 0.05 e or more.", "A Bader charge is not an oxidation state: in a salt it's usually smaller, and in an alloy it also counts how the atoms share the space.", "Our own script averages the atoms' charges, and gives any maximum of the density on a bond between two like atoms of a non-metal or metalloid to those atoms.", "The remaining notes are on the crystal's structure and ground state.", "The gap in r²SCAN is typically 20 to 30% too narrow, by our tests."], "values": {"mean_charges_e": {"Li": 0.9, "Sr": 1.56, "As": 0.81, "S": -1.09}, "charges_of_unlike_sites_e": {"S1": -1.07, "S2": -1.13, "S3": -1.06}, "mean_basin_volumes_Å3": {"Li": 4.0, "Sr": 19.2, "As": 21.3, "S": 32.5}}, "structure": {"cell": {"a": 5.974, "b": 12.209, "c": 7.788, "beta": 92.63}, "sites": [["Li", "4e", 0.2491, 0.227, 0.1387], ["Sr", "4e", 0.2595, 0.5726, 0.1662], ["As", "4e", 0.2205, 0.5987, 0.6658], ["S", "4e", 0.1503, 0.1318, 0.8552], ["S", "4e", 0.2369, 0.057, 0.3343], ["S", "4e", 0.3311, 0.7233, 0.8687]], "relaxed_in": "r²SCAN", "starting_structure": "a guess, made by putting other elements into another crystal's structure, and relaxing or resizing it with learned potentials"}, "ground_state": {"method": "r²SCAN", "program": "our DFT code", "energy_above_hull_meV_per_atom": 0, "magnetic_order": "none"}, "run_times": {"this_property": ["Our DFT code, r²SCAN single point with Bader charges (24 atoms, 84 k-points): 13 s on 16 vCPUs (Intel Xeon)."]}}